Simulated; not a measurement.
{"material": "P2₁2₁2₁ BeO₂H₂(001) on I-4 BAsO₄(100)", "family": "junctions of semiconductors and insulators", "design": {"substrate": "BAsO4", "film": "BeO2H2", "fit": 1}, "method": "One abrupt interface between two stoichiometric slabs in vacuum, at 0 K, with the film strained to the substrate. Indices are on the axes of each space group's standard setting. Each crystal was relaxed beforehand in r²SCAN+rVV10 in VASP. The learned potential PET-MAD ranked its faces and endings, and with D3 chose the arrangement, and but for magnetic metals and some other magnets set the film's thinning and inner displacements and each slab's far face, which DFT holds as they are. r²SCAN+rVV10 in our DFT code (PAW, 480 eV, dipole correction) relaxed up to 6 Å on each side of the interface, and the same atoms of each slab alone, for up to three pairs of endings. The values are those of the pair with the highest work of separation less the cost of its two cuts, which is the potential's less what the bare slabs gain in DFT. Band edges are those of the unstrained bulk crystals in HSE06, plus any spin–orbit shift from r²SCAN in VASP, lined up by the atoms' potentials in each slab's middle, and followed to the interface along any field there.", "check_against_measurements": {"summary": "The valence offsets were compared with published measurements on 103 pairs, whatever face was measured, and the conduction offsets on 40, many of them derived from measured gaps. They were 0.91 and 0.93 eV off (root mean square). Half of the valence offsets were within 0.38 eV, but 19 missed by over 1 eV, and the worst by 3.9 eV. Sorted afterwards, those with a face that is said to be made neutral by a partly filled plane, or with a warning of a field, did no better than predicting no change, and those with a gap of over 6 eV were about 1.2 eV off. The work and the dipole are unchecked. About a fifth of the library was added after this comparison: most of its magnets, ordered alloys and semimetals, every crystal of over 24 atoms, and those with Pr, Nd or a noble gas.", "properties": {"valence offset": {"bar": "missed, with a mean error in a change of 0.92 eV, against a bar of 0.35 and 1.76 for predicting no change", "least_change_taken_as_resolved": "0.95 eV"}, "conduction offset": {"bar": "missed, with a mean error in a change of 0.70 eV, against a bar of 0.35 and 1.42 for predicting no change", "least_change_taken_as_resolved": "0.95 eV"}}}, "known_limit": "Our DFT code often warns that a k-mesh, which is shifted off Γ, lacks the crystal's symmetry. For 107 bulk crystals with that warning, the HSE06 gaps were within 0.1 eV of VASP's. Its effect on the slabs is untested.", "warnings": ["Nothing tests how far the two crystals would react in time, or whether this interface could be grown. Other faces, endings or oxygen contents can give very different values."], "caution": "Some of these results are doubtful; see the notes after them.", "substrate": {"formula": "BAsO4", "space_group": "I-4", "lattice_lengths_A": [4.447, 4.447, 6.805], "face": "(100)", "cells_in_the_ending": 1, "outer_planes_before_relaxing": "O, O at 0.5 Å, BAs at 1.2 Å, O₂ at 2.1 Å (the cut goes through a plane of O₃, and leaves it partly filled, with O)", "on_the_relaxed_bare_face": "each element's outermost atom lies at a depth of 0.0 Å for O, 1.1 Å for As and 1.6 Å for B", "hse06_gap_eV": 6.74, "r2scan_rvv10_gap_without_spin_orbit_coupling_eV": 5.36, "spin_orbit_coupling_included": true, "bare_ionisation_energy_eV": 11.25, "bare_electron_affinity_eV": 4.51}, "film": {"formula": "BeO2H2", "space_group": "P2_12_12_1", "lattice_lengths_A": [4.432, 4.564, 6.957], "face": "(001)", "cells_in_the_ending": 1, "outer_planes_before_relaxing": "OH, Be at 0.5 Å, OH at 1.2 Å, OH at 1.6 Å", "on_the_relaxed_bare_face": "each element's outermost atom lies at a depth of 0.0 Å for H, 0.3 Å for O and 1.1 Å for Be", "note": "The lattice lengths are the unstrained crystal's, and the bare levels the strained film's.", "hse06_gap_eV": 7.6, "r2scan_rvv10_gap_without_spin_orbit_coupling_eV": 6.24, "spin_orbit_coupling_included": false, "bare_ionisation_energy_eV": 8.68, "bare_electron_affinity_eV": 1.08}, "fit": "3 cells of BeO₂H₂(001) on 2 of BAsO₄(100), with [100] along [010], in 60.5 Å² and 258 atoms; the film is strained by +0.4% and −0.6% in the plane and +0.4% along its normal", "values": {"valence_offset_eV": 0.32, "conduction_offset_eV": 1.18, "work_of_separation_J_per_m2": 0.9, "shortest_distance_across_A": 1.49, "interface_dipole_eV": -2.24, "alignment": "staggered (type II), with the lower conduction edge in BAsO₄ and the higher valence edge in BeO₂H₂"}, "standard_errors": {}, "definitions": {"valence_offset_eV": "The film's valence edge less the substrate's.", "conduction_offset_eV": "The film's conduction edge less the substrate's.", "work_of_separation_J_per_m2": "The energy to part the interface into two relaxed slabs, with the film still strained.", "shortest_distance_across_A": "The shortest distance between an atom of the substrate and one of the film.", "interface_dipole_eV": "How far joining raises the film's levels against the substrate's, from where a common vacuum level puts them."}, "search": ["the learned potential PET-MAD, with D3's dispersion, relaxed 64 placings of 2 pairs of endings, and has a work of separation of 0.89 J/m² for this one", "BAsO₄ ends, before relaxing and in one cell of its face, in O, O at 0.5 Å, BAs at 1.2 Å, O₂ at 2.1 Å (the cut goes through a plane of O₃, and leaves it partly filled, with O)", "BeO₂H₂ ends, before relaxing and in one cell of its face, in OH, Be at 0.5 Å, OH at 1.2 Å, OH at 1.6 Å", "BeO₂H₂ is chiral, and the search may have laid it in either hand"], "other_endings": ["in the same DFT with BeO₂H₂ ending in H, O at 0.4 Å, Be at 1.1 Å, OH at 1.6 Å (the cut goes through a plane of O₂H, and leaves it partly filled, with O), which ranks 0.79 J/m² behind: valence offset +2.81 eV, conduction offset +3.66 eV, dipole −0.04 eV and work of separation 0.17 J/m², with a bare ionisation energy of 8.40 eV for BeO₂H₂ and H–O nearest across (its joined cell's furthest atom, of B, moved 0.41 Å)"], "bonding": "shortest distance across 1.49 Å (O–B, the film's atom first); contacts within 1.17 times their covalent radii and 0.7 Å of both atoms' shortest: O–B 3.3 per nm² at 1.49–1.55 Å, Be–O 3.3 per nm² at 1.59–1.71 Å, O–As 1.7 per nm² at 2.04 Å", "structure": {"cell_A": [[4.447, 0.0, 0.0], [0.0, 13.609, 0.0], [0.0, 0.0, 51.2]], "symbols": "O O B As O O O O B As O O O O B As O O O O B As O O O O B As O O O O B As O O O O B As O O O O B As O O O O B As O O O O B As O O O O B As O O O O B As O O O O B As O O O O B As O O O O B As O O O O B As O O O O B As O O O O B As O O O H Be H O O H Be H O O H Be H O O H Be H O O H Be H O O H Be H O O H Be H O O H Be H O O H Be H O O H Be H O O H Be H O O H Be H O O H Be H O O H Be H O O H Be H O O H Be H O O H Be H O O H Be H O O H Be H O O H Be H O O H Be H O O H Be H O O H Be H O O H Be H O O H Be H O O H Be H O O H Be H O O H Be H O O H Be H O O H Be H O", "substrate_atoms": 108, "positions_from_the_learned_potential_A": [[2.96, 4.06, 6.65], [0.92, 5.93, 7.34], [0.14, 13.34, 8.28], [2.28, 4.95, 7.78], [3.29, 6.2, 8.53], [0.7, 0.79, 8.99], [1.55, 4.26, 9.18], [3.2, 2.6, 9.47], [2.21, 3.44, 10.17], [4.42, 1.73, 10.22], [1.21, 2.64, 10.9], [2.95, 4.21, 11.19], [3.71, 0.8, 11.43], [0.99, 6.01, 11.7], [0.0, 0.0, 12.43], [2.22, 5.1, 12.43], [3.46, 6.01, 13.16], [0.73, 0.8, 13.42], [1.49, 4.2, 13.66], [3.22, 2.6, 13.92], [2.22, 3.4, 14.65], [0.0, 1.7, 14.65], [1.23, 2.6, 15.38], [2.96, 4.2, 15.64], [3.71, 0.8, 15.88], [0.99, 6.01, 16.14], [0.0, 0.0, 16.87], [2.22, 5.1, 16.87], [3.46, 6.01, 17.61], [0.73, 0.8, 17.87], [1.49, 4.2, 18.11], [3.22, 2.6, 18.36], [2.22, 3.4, 19.1], [0.0, 1.7, 19.1], [1.23, 2.6, 19.83], [2.96, 4.2, 20.09], [3.71, 0.8, 20.33], [0.99, 6.01, 20.59], [4.44, 0.01, 21.33], [2.22, 5.09, 21.32], [3.44, 6.01, 22.03], [0.7, 0.81, 22.37], [1.48, 4.17, 22.52], [3.24, 2.68, 22.96], [2.22, 3.54, 23.64], [0.04, 1.76, 23.61], [1.26, 2.67, 24.35], [2.8, 4.48, 24.54], [3.86, 0.85, 24.9], [0.91, 5.95, 25.38], [0.06, 13.54, 25.77], [2.21, 4.99, 26.09], [3.25, 6.3, 26.62], [2.94, 3.67, 26.92], [2.96, 10.86, 6.65], [0.92, 12.74, 7.34], [0.14, 6.54, 8.28], [2.28, 11.75, 7.78], [3.29, 13.0, 8.53], [0.7, 7.59, 8.99], [1.55, 11.06, 9.18], [3.2, 9.41, 9.47], [2.21, 10.25, 10.17], [4.42, 8.53, 10.22], [1.21, 9.44, 10.9], [2.95, 11.01, 11.19], [3.71, 7.6, 11.43], [0.99, 12.81, 11.7], [0.0, 6.8, 12.43], [2.22, 11.91, 12.43], [3.46, 12.81, 13.16], [0.73, 7.6, 13.42], [1.49, 11.01, 13.66], [3.22, 9.41, 13.92], [2.22, 10.21, 14.65], [0.0, 8.51, 14.65], [1.23, 9.41, 15.38], [2.96, 11.01, 15.64], [3.71, 7.6, 15.88], [0.99, 12.81, 16.14], [0.0, 6.8, 16.87], [2.22, 11.91, 16.87], [3.46, 12.81, 17.61], [0.73, 7.6, 17.87], [1.49, 11.01, 18.11], [3.22, 9.41, 18.36], [2.22, 10.21, 19.1], [0.0, 8.51, 19.1], [1.23, 9.41, 19.83], [2.96, 11.01, 20.09], [3.71, 7.6, 20.33], [0.99, 12.81, 20.59], [4.44, 6.78, 21.29], [2.22, 11.91, 21.31], [3.45, 12.81, 22.05], [0.75, 7.59, 22.27], [1.5, 10.99, 22.54], [3.2, 9.36, 22.76], [2.23, 10.16, 23.48], [4.43, 8.45, 23.47], [1.21, 9.37, 24.23], [2.97, 10.93, 24.5], [3.69, 7.53, 24.66], [1.04, 12.73, 25.08], [4.32, 6.86, 25.8], [2.18, 11.69, 25.78], [3.43, 12.67, 26.46], [1.66, 10.7, 26.99], [2.2, 2.4, 44.25], [2.42, 3.28, 44.55], [3.31, 1.75, 43.45], [0.91, 2.55, 43.42], [3.1, 4.84, 42.96], [0.07, 2.52, 42.85], [2.17, 4.66, 42.76], [4.01, 3.84, 42.06], [0.66, 1.1, 41.67], [0.82, 4.69, 41.5], [3.05, 3.34, 40.83], [2.85, 2.4, 40.68], [1.8, 4.24, 40.29], [0.02, 3.2, 39.67], [2.37, 1.02, 39.57], [0.91, 3.29, 39.28], [3.27, 0.94, 39.17], [1.48, 1.96, 38.56], [0.44, 4.68, 38.19], [0.23, 1.07, 38.03], [2.46, 2.4, 37.32], [2.67, 3.33, 37.17], [3.71, 1.51, 36.79], [1.05, 2.54, 36.19], [3.14, 4.72, 36.07], [0.16, 2.45, 35.79], [2.25, 4.8, 35.67], [4.04, 3.78, 35.07], [0.62, 1.06, 34.69], [0.84, 4.66, 34.53], [3.07, 3.35, 33.83], [2.85, 2.41, 33.66], [1.81, 4.23, 33.3], [0.02, 3.2, 32.68], [2.37, 1.02, 32.58], [0.91, 3.29, 32.29], [3.27, 0.94, 32.18], [1.49, 1.98, 31.53], [0.45, 4.68, 31.21], [0.24, 1.1, 30.91], [2.48, 2.5, 30.35], [2.67, 3.45, 30.22], [3.69, 1.63, 29.72], [1.03, 2.65, 29.03], [3.18, 4.84, 29.22], [0.12, 2.57, 28.7], [2.3, 4.94, 28.8], [4.0, 3.96, 28.06], [0.4, 1.41, 27.26], [0.94, 4.93, 27.73], [2.2, 6.93, 44.25], [2.42, 7.82, 44.55], [3.31, 6.29, 43.45], [0.91, 7.09, 43.42], [3.1, 9.38, 42.96], [0.07, 7.06, 42.85], [2.17, 9.2, 42.76], [4.01, 8.38, 42.06], [0.66, 5.64, 41.67], [0.82, 9.23, 41.5], [3.05, 7.87, 40.83], [2.85, 6.93, 40.68], [1.8, 8.77, 40.29], [0.02, 7.74, 39.67], [2.37, 5.56, 39.57], [0.91, 7.83, 39.28], [3.27, 5.47, 39.17], [1.48, 6.5, 38.56], [0.44, 9.21, 38.19], [0.23, 5.61, 38.03], [2.46, 6.93, 37.32], [2.67, 7.87, 37.17], [3.71, 6.05, 36.79], [1.05, 7.07, 36.19], [3.14, 9.25, 36.07], [0.16, 6.99, 35.79], [2.25, 9.34, 35.67], [4.04, 8.31, 35.07], [0.62, 5.6, 34.69], [0.84, 9.2, 34.53], [3.07, 7.89, 33.83], [2.85, 6.95, 33.66], [1.81, 8.77, 33.3], [0.02, 7.74, 32.68], [2.37, 5.56, 32.58], [0.91, 7.83, 32.29], [3.27, 5.47, 32.18], [1.48, 6.51, 31.62], [0.48, 9.23, 30.99], [0.24, 5.62, 31.12], [2.47, 7.02, 30.42], [2.69, 7.96, 30.43], [3.74, 6.14, 29.93], [1.13, 7.15, 29.38], [3.43, 9.52, 28.63], [0.19, 7.23, 29.13], [2.84, 9.93, 27.96], [4.26, 8.33, 28.12], [0.53, 5.8, 27.79], [0.41, 8.02, 26.7], [2.2, 11.47, 44.25], [2.42, 12.36, 44.55], [3.31, 10.83, 43.45], [0.91, 11.62, 43.42], [3.1, 0.31, 42.96], [0.07, 11.59, 42.85], [2.17, 0.12, 42.76], [4.01, 12.91, 42.06], [0.66, 10.18, 41.67], [0.82, 0.16, 41.5], [3.05, 12.41, 40.83], [2.85, 11.47, 40.68], [1.8, 13.31, 40.29], [0.02, 12.28, 39.67], [2.37, 10.1, 39.57], [0.91, 12.37, 39.28], [3.27, 10.01, 39.17], [1.48, 11.04, 38.56], [0.44, 0.14, 38.19], [0.23, 10.15, 38.03], [2.46, 11.47, 37.32], [2.67, 12.4, 37.17], [3.71, 10.58, 36.79], [1.05, 11.61, 36.19], [3.14, 0.18, 36.07], [0.16, 11.52, 35.79], [2.25, 0.27, 35.67], [4.04, 12.85, 35.07], [0.62, 10.13, 34.69], [0.84, 0.13, 34.53], [3.07, 12.42, 33.83], [2.85, 11.49, 33.66], [1.81, 13.3, 33.3], [0.02, 12.28, 32.68], [2.37, 10.1, 32.58], [0.91, 12.37, 32.29], [3.27, 10.01, 32.18], [1.51, 11.06, 31.53], [0.43, 0.15, 31.03], [0.26, 10.17, 30.93], [2.57, 11.5, 30.4], [2.34, 12.33, 29.96], [3.83, 10.78, 29.71], [0.77, 11.45, 28.23], [3.01, 0.38, 28.89], [0.13, 11.92, 28.81], [2.24, 0.68, 28.38], [3.97, 13.11, 28.01], [0.85, 8.71, 26.18], [0.59, 0.46, 27.07]], "relaxed_positions_A": [[2.96, 4.06, 6.65], [0.92, 5.93, 7.34], [0.14, 13.34, 8.28], [2.28, 4.95, 7.78], [3.29, 6.2, 8.53], [0.7, 0.79, 8.99], [1.55, 4.26, 9.18], [3.2, 2.6, 9.47], [2.21, 3.44, 10.17], [4.42, 1.73, 10.22], [1.21, 2.64, 10.9], [2.95, 4.21, 11.19], [3.71, 0.8, 11.43], [0.99, 6.01, 11.7], [0.0, 0.0, 12.43], [2.22, 5.1, 12.43], [3.46, 6.01, 13.16], [0.73, 0.8, 13.42], [1.49, 4.2, 13.66], [3.22, 2.6, 13.92], [2.22, 3.4, 14.65], [0.0, 1.7, 14.65], [1.23, 2.6, 15.38], [2.96, 4.2, 15.64], [3.71, 0.8, 15.88], [0.99, 6.01, 16.14], [0.0, 0.0, 16.87], [2.22, 5.1, 16.87], [3.46, 6.01, 17.61], [0.73, 0.8, 17.87], [1.49, 4.2, 18.11], [3.22, 2.6, 18.36], [2.22, 3.4, 19.1], [0.0, 1.7, 19.1], [1.23, 2.6, 19.83], [2.96, 4.2, 20.09], [3.71, 0.8, 20.33], [0.99, 6.01, 20.59], [4.44, 0.01, 21.34], [2.21, 5.09, 21.32], [3.44, 6.0, 22.03], [0.7, 0.82, 22.37], [1.47, 4.16, 22.51], [3.24, 2.68, 22.96], [2.21, 3.54, 23.64], [0.03, 1.76, 23.61], [1.25, 2.66, 24.36], [2.78, 4.49, 24.52], [3.85, 0.83, 24.9], [0.92, 5.96, 25.35], [0.06, 13.52, 25.77], [2.22, 5.0, 26.09], [3.25, 6.31, 26.61], [2.97, 3.66, 26.88], [2.96, 10.86, 6.65], [0.92, 12.74, 7.34], [0.14, 6.54, 8.28], [2.28, 11.75, 7.78], [3.29, 13.0, 8.53], [0.7, 7.59, 8.99], [1.55, 11.06, 9.18], [3.2, 9.41, 9.47], [2.21, 10.25, 10.17], [4.42, 8.53, 10.22], [1.21, 9.44, 10.9], [2.95, 11.01, 11.19], [3.71, 7.6, 11.43], [0.99, 12.81, 11.7], [0.0, 6.8, 12.43], [2.22, 11.91, 12.43], [3.46, 12.81, 13.16], [0.73, 7.6, 13.42], [1.49, 11.01, 13.66], [3.22, 9.41, 13.92], [2.22, 10.21, 14.65], [0.0, 8.51, 14.65], [1.23, 9.41, 15.38], [2.96, 11.01, 15.64], [3.71, 7.6, 15.88], [0.99, 12.81, 16.14], [0.0, 6.8, 16.87], [2.22, 11.91, 16.87], [3.46, 12.81, 17.61], [0.73, 7.6, 17.87], [1.49, 11.01, 18.11], [3.22, 9.41, 18.36], [2.22, 10.21, 19.1], [0.0, 8.51, 19.1], [1.23, 9.41, 19.83], [2.96, 11.01, 20.09], [3.71, 7.6, 20.33], [0.99, 12.81, 20.59], [4.44, 6.78, 21.3], [2.22, 11.91, 21.31], [3.45, 12.81, 22.05], [0.75, 7.58, 22.27], [1.5, 10.99, 22.52], [3.2, 9.36, 22.74], [2.22, 10.15, 23.47], [4.43, 8.45, 23.47], [1.21, 9.36, 24.22], [2.97, 10.93, 24.48], [3.68, 7.52, 24.65], [1.04, 12.73, 25.07], [4.33, 6.85, 25.8], [2.19, 11.68, 25.76], [3.44, 12.65, 26.45], [1.66, 10.67, 26.95], [2.22, 2.38, 44.25], [2.43, 3.27, 44.55], [3.32, 1.74, 43.45], [0.92, 2.54, 43.42], [3.12, 4.83, 42.96], [0.08, 2.51, 42.85], [2.19, 4.65, 42.76], [4.03, 3.83, 42.06], [0.68, 1.09, 41.67], [0.83, 4.68, 41.5], [3.06, 3.33, 40.83], [2.87, 2.38, 40.68], [1.82, 4.22, 40.29], [0.04, 3.19, 39.67], [2.39, 1.01, 39.57], [0.93, 3.28, 39.28], [3.28, 0.93, 39.17], [1.5, 1.95, 38.56], [0.46, 4.66, 38.19], [0.24, 1.06, 38.03], [2.47, 2.38, 37.32], [2.69, 3.32, 37.17], [3.72, 1.5, 36.79], [1.06, 2.52, 36.19], [3.16, 4.7, 36.07], [0.17, 2.44, 35.79], [2.26, 4.79, 35.67], [4.05, 3.76, 35.07], [0.64, 1.05, 34.69], [0.85, 4.65, 34.53], [3.08, 3.34, 33.83], [2.87, 2.4, 33.66], [1.82, 4.22, 33.3], [0.04, 3.19, 32.68], [2.39, 1.01, 32.58], [0.93, 3.28, 32.29], [3.28, 0.93, 32.18], [1.5, 1.96, 31.53], [0.46, 4.65, 31.24], [0.26, 1.08, 30.9], [2.49, 2.47, 30.34], [2.69, 3.42, 30.22], [3.71, 1.61, 29.72], [1.03, 2.64, 29.04], [3.22, 4.82, 29.2], [0.13, 2.55, 28.68], [2.33, 4.92, 28.79], [4.02, 3.94, 28.04], [0.41, 1.38, 27.29], [0.97, 4.91, 27.7], [2.22, 6.92, 44.25], [2.43, 7.81, 44.55], [3.32, 6.28, 43.45], [0.92, 7.08, 43.42], [3.12, 9.37, 42.96], [0.08, 7.05, 42.85], [2.19, 9.19, 42.76], [4.03, 8.36, 42.06], [0.68, 5.63, 41.67], [0.83, 9.22, 41.5], [3.06, 7.86, 40.83], [2.87, 6.92, 40.68], [1.82, 8.76, 40.29], [0.04, 7.73, 39.67], [2.39, 5.55, 39.57], [0.93, 7.82, 39.28], [3.28, 5.46, 39.17], [1.5, 6.49, 38.56], [0.46, 9.2, 38.19], [0.24, 5.6, 38.03], [2.47, 6.92, 37.32], [2.69, 7.86, 37.17], [3.72, 6.03, 36.79], [1.06, 7.06, 36.19], [3.16, 9.24, 36.07], [0.17, 6.98, 35.79], [2.26, 9.33, 35.67], [4.05, 8.3, 35.07], [0.64, 5.58, 34.69], [0.85, 9.19, 34.53], [3.08, 7.87, 33.83], [2.87, 6.94, 33.66], [1.82, 8.75, 33.3], [0.04, 7.73, 32.68], [2.39, 5.55, 32.58], [0.93, 7.82, 32.29], [3.28, 5.46, 32.18], [1.5, 6.49, 31.63], [0.49, 9.2, 31.02], [0.27, 5.6, 31.12], [2.49, 7.01, 30.42], [2.71, 7.95, 30.44], [3.76, 6.12, 29.93], [1.16, 7.13, 29.4], [3.45, 9.49, 28.64], [0.22, 7.19, 29.11], [2.86, 9.9, 27.97], [4.27, 8.29, 28.12], [0.6, 5.8, 27.82], [0.4, 8.01, 26.69], [2.22, 11.46, 44.25], [2.43, 12.34, 44.55], [3.32, 10.81, 43.45], [0.92, 11.61, 43.42], [3.12, 0.3, 42.96], [0.08, 11.58, 42.85], [2.19, 0.11, 42.76], [4.03, 12.9, 42.06], [0.68, 10.16, 41.67], [0.83, 0.15, 41.5], [3.06, 12.4, 40.83], [2.87, 11.46, 40.68], [1.82, 13.3, 40.29], [0.04, 12.27, 39.67], [2.39, 10.09, 39.57], [0.93, 12.35, 39.28], [3.28, 10.0, 39.17], [1.5, 11.03, 38.56], [0.46, 0.13, 38.19], [0.24, 10.13, 38.03], [2.47, 11.46, 37.32], [2.69, 12.39, 37.17], [3.72, 10.57, 36.79], [1.06, 11.6, 36.19], [3.16, 0.17, 36.07], [0.17, 11.51, 35.79], [2.26, 0.25, 35.67], [4.05, 12.84, 35.07], [0.64, 10.12, 34.69], [0.85, 0.11, 34.53], [3.08, 12.41, 33.83], [2.87, 11.48, 33.66], [1.82, 13.29, 33.3], [0.04, 12.27, 32.68], [2.39, 10.09, 32.58], [0.93, 12.35, 32.29], [3.28, 10.0, 32.18], [1.53, 11.05, 31.53], [0.43, 0.13, 31.04], [0.29, 10.15, 30.92], [2.59, 11.49, 30.4], [2.38, 12.33, 29.97], [3.84, 10.75, 29.72], [0.8, 11.42, 28.24], [3.02, 0.35, 28.89], [0.15, 11.89, 28.81], [2.26, 0.64, 28.38], [3.99, 13.07, 28.02], [0.86, 8.71, 26.2], [0.6, 0.44, 27.06]], "largest_force_eV_per_A": 0.107}, "notes_on_the_results": {"warnings": ["BAsO₄'s bare levels, and so the dipole, are those of its partly filled plane, and may be far from a real surface's. So may the line-up, where the crystals hardly bond.", "The joined cell has rearranged, moving an atom of O in BAsO₄ by 1.6 Å and an atom of H in BeO₂H₂ by 2.1 Å, and another search could end elsewhere."]}, "run_times": ["structure search with the learned potential PET-MAD and D3 (258 atoms): 1,535 s on 16 vCPUs (AMD EPYC).", "r²SCAN+rVV10 potentials and edges of a bulk crystal in our DFT code, 2 runs (6 to 20 atoms): 5 to 7 s each on 16 vCPUs (AMD EPYC).", "HSE06 band edges of a bulk crystal in our DFT code, 2 runs (6 to 20 atoms): 12 to 13 s each on 16 vCPUs (Intel Xeon).", "r²SCAN+rVV10 relaxation of a slab in our DFT code, 5 runs (108 to 258 atoms): 67 to 1,288 s each on 16 vCPUs (AMD EPYC, Intel Xeon).", "r²SCAN+rVV10 single point of a slab in our DFT code, 5 runs (108 to 258 atoms): 58 to 506 s each on 16 vCPUs (Intel Xeon)."]}